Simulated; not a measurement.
{"property": "segregation of a dopant, solute or vacancy to a planar fault", "host": "GaN", "host_structure": "zinc-blende", "fault": "intrinsic stacking fault on (1 1 1)", "guest": "Be on a site of Ga, at a charge of −1", "series": ["Guests on sites of Ga at the intrinsic stacking fault on (1 1 1) in zinc-blende GaN"], "definition": "A segregation energy is that of the cell with the guest at a site, less that with it at the reference, 10.1 Å from the fault's middle. A negative one means that the fault binds the guest. The cell has a uniform background of opposite charge, and no free carriers. The record is for this charge alone, which needn't be the stable one. The fault is polar: in r²SCAN an electron's potential energy steps by +0.177 eV across it, as the height rises towards the cation face. So a negative guest lies 0.177 eV higher anywhere above the fault, until free carriers screen the step. Its energies are shifted to count from the crystal on the other side, with the repeated cell's own field taken out. Every method takes r²SCAN's step, so they agree more than they otherwise would.", "method": "r²SCAN, with plane waves and PAW, in a fixed periodic cell of 192 sites, in which the faults lie 21 Å apart and the guest 11.0 Å from its images. The learned potential PET-MAD, which knows no charge, relaxed 24 starts, with the guest or its neighbours pushed off each site. r²SCAN relaxed every atom, from each ideal site, shaken and without symmetry. The plane waves faded out smoothly about a cutoff of 510 eV, with Gaussian smearing of 0.01 eV, and energies are taken to zero width. The k-mesh was 2×2×1, shifted off Γ. The DFT code's search for lower electronic states ran on each final structure, and included magnetic ones. HSE06 and PBEsol repeated the main sites as single points on r²SCAN's structures, at 480 and 480 eV. The structures were scaled by 1.000 for PBEsol, which brings the pure host to that functional's own volume. There is no spin–orbit coupling, and no vibration or temperature. Neighbours are listed out to 2.38 Å, or to 1.22 times the nearest one's distance if that is more.", "known_errors": "No segregation energy has been checked against a measurement. Wider or longer cells moved ten guests' energies by 0.003 eV (3%) on average, and at most by 0.019. A search with about three times the starts, and harder shakes, changed one of 32 cases drawn at random by over 0.01 eV: an interstitial H, by 0.08. None of those guests had a lone pair.", "segregation_energy_on_the_site_nearest_the_fault's_middle_eV": {"r2SCAN": 0.096, "HSE06": 0.09, "PBEsol": 0.098}, "agreement": "The methods agree on the sign. They span 0.008, or 8% of their mean size.", "lowest_site_near_the_fault": {"height_ang": -4.87, "segregation_energy_eV": {"r2SCAN": 0.0, "HSE06": -0.005, "PBEsol": 0.004}}, "sites": [{"height_ang": 0.32, "segregation_energy_eV": {"r2SCAN": 0.096, "HSE06": 0.09, "PBEsol": 0.098}, "r2SCAN": {"without_the_guest": {"stacking": "hexagonal", "neighbours_ang": "4 N at 1.947", "bader_charge_e": 1.67}, "neighbours_ang": "4 N at 1.828", "move_off_the_site_ang": 0.0, "bader_charge_e": 1.73, "gap_on_a_mesh_that_misses_the_band_edges_eV": 2.82}}, {"height_ang": -2.27, "segregation_energy_eV": {"r2SCAN": 0.012, "HSE06": 0.004, "PBEsol": 0.018}, "r2SCAN": {"without_the_guest": {"stacking": "hexagonal", "neighbours_ang": "4 N at 1.948", "bader_charge_e": 1.66}, "neighbours_ang": "4 N at 1.828", "move_off_the_site_ang": 0.01, "bader_charge_e": 1.73, "gap_on_a_mesh_that_misses_the_band_edges_eV": 2.88}}, {"height_ang": 2.92, "segregation_energy_eV": {"r2SCAN": 0.171}, "r2SCAN": {"without_the_guest": {"stacking": "cubic", "neighbours_ang": "4 N at 1.947", "bader_charge_e": 1.66}, "neighbours_ang": "4 N at 1.827", "move_off_the_site_ang": 0.0, "bader_charge_e": 1.73, "gap_on_a_mesh_that_misses_the_band_edges_eV": 2.8}}, {"height_ang": -4.87, "segregation_energy_eV": {"r2SCAN": 0.0, "HSE06": -0.005, "PBEsol": 0.004}, "r2SCAN": {"without_the_guest": {"stacking": "cubic", "neighbours_ang": "4 N at 1.948", "bader_charge_e": 1.66}, "neighbours_ang": "4 N at 1.828", "move_off_the_site_ang": 0.0, "bader_charge_e": 1.73, "gap_on_a_mesh_that_misses_the_band_edges_eV": 2.94}}, {"height_ang": 8.11, "segregation_energy_eV": {"r2SCAN": 0.177}, "r2SCAN": {"without_the_guest": {"stacking": "cubic", "neighbours_ang": "4 N at 1.948", "bader_charge_e": 1.66}, "neighbours_ang": "4 N at 1.827", "move_off_the_site_ang": 0.0, "bader_charge_e": 1.73, "gap_on_a_mesh_that_misses_the_band_edges_eV": 2.87}}, {"height_ang": -10.06, "role": "the reference", "stands_at_eV": 0.0, "r2SCAN": {"without_the_guest": {"stacking": "cubic", "neighbours_ang": "4 N at 1.948", "bader_charge_e": 1.66}, "neighbours_ang": "4 N at 1.827", "move_off_the_site_ang": 0.0, "bader_charge_e": 1.73, "gap_on_a_mesh_that_misses_the_band_edges_eV": 2.94}}], "clean_fault_r2SCAN": {"energy_mJ_per_m2": -52.3, "expansion_along_the_normal_ang": -0.007, "volume_for_each_site_ang3": 11.38}, "perfect_crystal_r2SCAN": {"space_group": "F-43m (216)", "unstrained_cell_to_which_the_indices_refer": {"a_ang": 4.499, "b_ang": 4.499, "c_ang": 4.499, "alpha": 90.0, "beta": 90.0, "gamma": 90.0}, "bulk_modulus_at_fixed_shape_and_sites_GPa": 196, "unstrained_gap_eV": 2.18}, "structures_r2SCAN": {"about": "The atoms are those nearest the guest, in Å from it, with z along the fault's normal.", "cell_ang": [[9.543, -5.51, 0.0], [0.0, 11.019, 0.0], [0.0, 0.0, 20.771]], "at_a_height_of_0.32_ang": ["Be 0.000 0.000 0.000", "N 0.000 0.000 1.826", "N -1.494 -0.863 -0.608", "N 0.000 1.726 -0.608", "N 1.494 -0.863 -0.608", "Ga -1.553 -0.897 2.535", "Ga 0.000 1.794 2.535", "Ga 1.553 -0.897 2.535", "Ga -1.564 -0.903 -2.538", "Ga 0.000 1.806 -2.538", "Ga 1.564 -0.903 -2.538", "Ga -1.565 -2.703 -0.009", "Ga -3.123 -0.004 -0.009", "Ga 1.559 2.707 -0.009", "Ga 3.124 -0.004 -0.009", "Ga 1.565 -2.703 -0.009", "Ga -1.558 2.707 -0.009", "N 0.000 0.000 -3.262"], "at_the_reference": ["Be 0.000 0.000 0.000", "N 1.493 0.862 -0.605", "N 0.000 -1.724 -0.605", "N -1.493 0.862 -0.605", "N 0.000 0.000 1.829", "Ga -1.553 -0.897 2.544", "Ga 1.553 -0.897 2.544", "Ga 0.000 1.794 2.544", "Ga 1.566 0.904 -2.535", "Ga 0.000 -1.808 -2.535", "Ga -1.566 0.904 -2.535", "Ga 1.567 2.701 -0.006", "Ga 3.123 0.007 -0.006", "Ga -1.555 -2.708 -0.006", "Ga 1.555 -2.708 -0.006", "Ga -3.123 0.007 -0.006", "Ga -1.568 2.701 -0.006"]}, "run_times": ["r²SCAN relaxation of the perfect crystal, in the DFT code (2 atoms): 8 s on 8 vCPUs (AMD EPYC).", "r²SCAN relaxation of a fault, with single points of it and of the perfect crystal, in the DFT code, 2 runs (16 to 34 atoms): 32 to 112 s each on 16 vCPUs (AMD EPYC).", "a search of a guest's sites and forms on the learned potential PET-MAD (192 atoms): 129 s on 16 vCPUs (AMD EPYC).", "r²SCAN runs of the wide cell without a guest, in the DFT code, 2 runs (192 atoms): 16 to 72 s each on 16 vCPUs (AMD EPYC).", "r²SCAN relaxation and single point of a guest at one site, in the DFT code, 6 runs (192 atoms): 270 to 661 s each on 16 vCPUs (AMD EPYC, Intel Xeon).", "HSE06 single points on r²SCAN's structures, in the DFT code (192 atoms): 69 s on one H100.", "PBEsol search for the perfect crystal's volume, in the DFT code (2 atoms): 4 s on 8 vCPUs (AMD EPYC).", "PBEsol single points on r²SCAN's structures, in the DFT code, 4 runs (192 atoms): 170 to 331 s each on 16 vCPUs (AMD EPYC, Intel Xeon)."]}